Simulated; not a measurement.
{"material": "Pbcn CaNb₂O₆(100) on I-42d MgSiAs₂(100)", "family": "junctions of semiconductors and insulators", "design": {"substrate": "MgSiAs2", "film": "CaNb2O6", "fit": 1}, "method": "One abrupt interface between two stoichiometric slabs in vacuum, at 0 K, with the film strained to the substrate. Indices are on the axes of each space group's standard setting. Each crystal was relaxed beforehand in r²SCAN+rVV10 in VASP. The learned potential PET-MAD ranked its faces and endings, and with D3 chose the arrangement, and but for magnetic metals and some other magnets set the film's thinning and inner displacements and each slab's far face, which DFT holds as they are. r²SCAN+rVV10 in our DFT code (PAW, 480 eV, dipole correction) relaxed up to 6 Å on each side of the interface, and the same atoms of each slab alone, for up to three pairs of endings. The values are those of the pair with the highest work of separation less the cost of its two cuts, which is the potential's less what the bare slabs gain in DFT. Band edges are those of the unstrained bulk crystals in HSE06, plus any spin–orbit shift from r²SCAN in VASP, lined up by the atoms' potentials in each slab's middle, and followed to the interface along any field there.", "check_against_measurements": {"summary": "The valence offsets were compared with published measurements on 103 pairs, whatever face was measured, and the conduction offsets on 40, many of them derived from measured gaps. They were 0.91 and 0.93 eV off (root mean square). Half of the valence offsets were within 0.38 eV, but 19 missed by over 1 eV, and the worst by 3.9 eV. Sorted afterwards, those with a face that is said to be made neutral by a partly filled plane, or with a warning of a field, did no better than predicting no change, and those with a gap of over 6 eV were about 1.2 eV off. The work and the dipole are unchecked. About a fifth of the library was added after this comparison: most of its magnets, ordered alloys and semimetals, every crystal of over 24 atoms, and those with Pr, Nd or a noble gas.", "properties": {"valence offset": {"bar": "missed, with a mean error in a change of 0.92 eV, against a bar of 0.35 and 1.76 for predicting no change", "least_change_taken_as_resolved": "0.95 eV"}, "conduction offset": {"bar": "missed, with a mean error in a change of 0.70 eV, against a bar of 0.35 and 1.42 for predicting no change", "least_change_taken_as_resolved": "0.95 eV"}}}, "warnings": ["Only those faces of CaNb₂O₆ that have small cells were tried, so it may have one of lower energy.", "Nothing tests how far the two crystals would react in time, or whether this interface could be grown. Other faces, endings or oxygen contents can give very different values."], "caution": "Some of these results are doubtful; see the notes after them.", "substrate": {"formula": "MgSiAs2", "space_group": "I-42d", "lattice_lengths_A": [5.901, 5.901, 10.67], "face": "(100)", "cells_in_the_ending": 1, "outer_planes_before_relaxing": "MgSi, As₃ at 1.4 Å, As at 1.7 Å, Mg₂Si₂ at 3.0 Å (the cut goes through a plane of Mg₂Si₂, and leaves it partly filled, with MgSi)", "on_the_relaxed_bare_face": "each element's outermost atom lies at a depth of 0.0 Å for Mg, 0.3 Å for As and 1.0 Å for Si", "hse06_gap_eV": 1.76, "r2scan_rvv10_gap_without_spin_orbit_coupling_eV": 1.47, "spin_orbit_coupling_included": true, "bare_ionisation_energy_eV": 5.32, "bare_electron_affinity_eV": 3.56}, "film": {"formula": "CaNb2O6", "space_group": "Pbcn", "lattice_lengths_A": [14.981, 5.737, 5.206], "face": "(100)", "cells_in_the_ending": 1, "outer_planes_before_relaxing": "Ca, O₄ at 1.4 Å, Nb₂ at 2.5 Å (the cut goes through a plane of Ca₂, and leaves it partly filled, with Ca)", "on_the_relaxed_bare_face": "each element's outermost atom lies at a depth of 0.0 Å for Ca, 0.7 Å for O and 1.8 Å for Nb", "note": "The lattice lengths are the unstrained crystal's, and the bare levels the strained film's.", "hse06_gap_eV": 5.28, "r2scan_rvv10_gap_without_spin_orbit_coupling_eV": 4.18, "spin_orbit_coupling_included": true, "bare_ionisation_energy_eV": 5.17, "bare_electron_affinity_eV": -0.11}, "fit": "2 cells of CaNb₂O₆(100) on 1 of MgSiAs₂(100), with [010] along [010], in 63.0 Å² and 172 atoms; the film is strained by +2.9% and +2.5% in the plane and −2.3% along its normal", "values": {"valence_offset_eV": -4.3, "conduction_offset_eV": -0.77, "work_of_separation_J_per_m2": 1.45, "shortest_distance_across_A": 1.71, "interface_dipole_eV": -4.45, "alignment": "staggered (type II), with the lower conduction edge in CaNb₂O₆ and the higher valence edge in MgSiAs₂"}, "standard_errors": {}, "definitions": {"valence_offset_eV": "The film's valence edge less the substrate's.", "conduction_offset_eV": "The film's conduction edge less the substrate's.", "work_of_separation_J_per_m2": "The energy to part the interface into two relaxed slabs, with the film still strained.", "shortest_distance_across_A": "The shortest distance between an atom of the substrate and one of the film.", "interface_dipole_eV": "How far joining raises the film's levels against the substrate's, from where a common vacuum level puts them."}, "search": ["the learned potential PET-MAD, with D3's dispersion, relaxed 64 placings of 2 pairs of endings, and has a work of separation of 1.69 J/m² for this one", "MgSiAs₂ ends, before relaxing and in one cell of its face, in MgSi, As₃ at 1.4 Å, As at 1.7 Å, Mg₂Si₂ at 3.0 Å (the cut goes through a plane of Mg₂Si₂, and leaves it partly filled, with MgSi)", "CaNb₂O₆ ends, before relaxing and in one cell of its face, in Ca, O₄ at 1.4 Å, Nb₂ at 2.5 Å (the cut goes through a plane of Ca₂, and leaves it partly filled, with Ca)"], "other_endings": ["in the same DFT with MgSiAs₂ ending in As₂, Mg₂Si₂ at 1.5 Å, As₃ at 2.9 Å (the cut goes through a plane of As₄, and leaves it partly filled, with As₂), which ranks 1.13 J/m² behind: valence offset −0.51 eV, conduction offset +3.02 eV, dipole −0.87 eV and work of separation 0.24 J/m², with a bare ionisation energy of 5.53 eV for MgSiAs₂ and O–As nearest across (its joined cell's furthest atom, of As, moved 1.05 Å)"], "bonding": "shortest distance across 1.71 Å (O–Si, the film's atom first); contacts within 1.17 times their covalent radii and 0.7 Å of both atoms' shortest: O–Si 3.2 per nm² at 1.71–1.72 Å, O–Mg 4.8 per nm² at 2.03–2.27 Å, Ca–As 7.9 per nm² at 2.79–3.24 Å", "structure": {"cell_A": [[5.901, 0.0, 0.0], [0.0, 10.67, 0.0], [0.0, 0.0, 60.48]], "symbols": "Mg Si As As As As Mg Mg Si Si As As As As Mg Mg Si Si As As As As Mg Mg Si Si As As As As Mg Mg Si Si As As As As Mg Mg Si Si As As As As Mg Mg Si Si As As As As Mg Mg Si Si As As As As Mg Si Ca O O O O Nb Nb O O O O Nb Nb O O O O Ca Ca O O O O Nb Nb O O O O Nb Nb O O O O Ca Ca O O O O Nb Nb O O O O Nb Nb O O O O Ca Ca O O O O Nb Nb O O O O Nb Nb O O O O Ca Ca O O O O Nb Nb O O O O Nb Nb O O O O Ca Ca O O O O Nb Nb O O O O Nb Nb O O O O Ca", "substrate_atoms": 64, "positions_from_the_learned_potential_A": [[0.41, 10.38, 9.18], [5.18, 6.38, 7.58], [5.11, 4.64, 9.07], [0.96, 6.45, 9.29], [2.06, 1.56, 9.06], [4.19, 9.03, 9.36], [3.01, 5.28, 10.61], [0.19, 2.61, 10.61], [2.95, 0.05, 10.61], [5.77, 7.96, 10.8], [1.45, 9.34, 11.92], [4.25, 1.35, 12.14], [4.56, 6.62, 12.25], [1.49, 4.01, 12.37], [0.0, 0.0, 13.65], [2.95, 8.0, 13.65], [0.0, 5.33, 13.65], [2.95, 2.67, 13.65], [4.43, 4.0, 14.91], [1.26, 6.67, 15.12], [1.69, 1.33, 15.12], [4.43, 9.34, 15.34], [2.95, 5.33, 16.6], [0.0, 2.67, 16.6], [2.95, 0.0, 16.6], [0.0, 8.0, 16.6], [1.48, 9.34, 17.86], [4.21, 1.33, 18.07], [4.64, 6.67, 18.07], [1.48, 4.0, 18.29], [0.0, 0.0, 19.55], [2.95, 8.0, 19.55], [0.0, 5.33, 19.55], [2.95, 2.67, 19.55], [4.43, 4.0, 20.81], [1.26, 6.67, 21.02], [1.69, 1.33, 21.02], [4.43, 9.34, 21.24], [2.95, 5.33, 22.5], [0.0, 2.67, 22.5], [2.95, 0.0, 22.5], [0.0, 8.0, 22.5], [1.48, 9.34, 23.76], [4.21, 1.33, 23.97], [4.64, 6.67, 23.97], [1.48, 4.0, 24.19], [0.0, 0.0, 25.45], [2.95, 8.0, 25.45], [0.0, 5.33, 25.45], [2.95, 2.67, 25.45], [4.44, 3.99, 26.74], [1.25, 6.62, 26.96], [1.67, 1.32, 26.88], [4.43, 9.38, 27.03], [2.94, 5.3, 28.51], [0.16, 2.72, 28.47], [2.95, 10.65, 28.33], [5.83, 8.02, 28.34], [1.45, 9.34, 29.6], [4.23, 1.28, 29.78], [4.46, 7.03, 29.87], [1.56, 3.88, 30.34], [2.33, 7.83, 31.76], [2.78, 2.16, 31.39], [4.72, 7.65, 52.9], [0.72, 8.43, 52.21], [5.36, 0.4, 52.11], [2.79, 6.55, 52.0], [3.47, 9.1, 51.92], [1.97, 7.99, 51.04], [4.09, 10.63, 50.94], [2.19, 9.74, 49.87], [3.97, 7.06, 49.83], [1.0, 7.06, 49.64], [5.17, 9.72, 49.61], [1.21, 10.65, 48.48], [4.98, 7.98, 48.48], [0.55, 9.11, 47.52], [5.64, 6.44, 47.52], [2.49, 0.52, 47.36], [3.71, 8.51, 47.35], [1.82, 7.71, 46.07], [4.39, 10.38, 46.07], [3.72, 6.9, 44.79], [2.5, 9.59, 44.8], [5.66, 8.98, 44.62], [0.57, 0.99, 44.62], [4.99, 7.45, 43.66], [1.23, 10.12, 43.66], [5.22, 0.36, 42.52], [1.03, 8.38, 42.52], [3.98, 8.37, 42.3], [2.27, 0.36, 42.31], [4.18, 10.12, 41.17], [2.04, 7.46, 41.16], [3.52, 0.99, 40.21], [2.71, 8.99, 40.2], [5.45, 9.58, 40.03], [0.77, 6.9, 40.04], [1.44, 10.38, 38.75], [4.77, 7.71, 38.76], [0.76, 8.51, 37.48], [5.44, 0.52, 37.47], [2.69, 6.44, 37.3], [3.5, 9.11, 37.31], [2.07, 7.99, 36.4], [4.19, 10.65, 36.34], [2.33, 9.81, 35.13], [3.99, 7.1, 35.25], [1.03, 7.09, 35.0], [5.37, 9.72, 35.03], [1.28, 0.0, 33.78], [5.1, 7.96, 34.01], [0.81, 9.01, 32.88], [5.6, 6.37, 33.05], [2.26, 0.9, 32.42], [3.86, 8.61, 32.83], [5.08, 9.77, 31.3], [4.72, 2.32, 52.9], [0.72, 3.1, 52.21], [5.36, 5.73, 52.11], [2.79, 1.21, 52.0], [3.47, 3.77, 51.92], [1.97, 2.65, 51.04], [4.09, 5.29, 50.94], [2.19, 4.41, 49.87], [3.97, 1.73, 49.83], [1.0, 1.72, 49.64], [5.17, 4.38, 49.61], [1.21, 5.32, 48.48], [4.98, 2.65, 48.48], [0.55, 3.78, 47.52], [5.64, 1.1, 47.52], [2.49, 5.86, 47.36], [3.71, 3.18, 47.35], [1.82, 2.38, 46.07], [4.39, 5.05, 46.07], [3.72, 1.57, 44.79], [2.5, 4.25, 44.8], [5.66, 3.65, 44.62], [0.57, 6.33, 44.62], [4.99, 2.12, 43.66], [1.23, 4.79, 43.66], [5.22, 5.7, 42.52], [1.03, 3.04, 42.52], [3.98, 3.04, 42.3], [2.27, 5.7, 42.31], [4.18, 4.79, 41.17], [2.04, 2.12, 41.16], [3.52, 6.33, 40.21], [2.71, 3.65, 40.2], [5.45, 4.25, 40.03], [0.77, 1.56, 40.04], [1.44, 5.05, 38.75], [4.77, 2.38, 38.76], [0.76, 3.18, 37.48], [5.44, 5.86, 37.47], [2.69, 1.1, 37.3], [3.5, 3.78, 37.31], [2.06, 2.66, 36.39], [4.18, 5.3, 36.35], [2.23, 4.4, 35.2], [3.96, 1.72, 35.2], [0.98, 1.72, 34.94], [5.1, 4.31, 35.03], [1.25, 5.35, 33.85], [5.16, 2.48, 33.89], [0.52, 3.75, 33.06], [5.51, 0.83, 32.99], [2.5, 6.02, 32.72], [3.81, 2.91, 32.53], [4.6, 4.89, 31.64]], "relaxed_positions_A": [[0.41, 10.38, 9.18], [5.18, 6.38, 7.58], [5.11, 4.64, 9.07], [0.96, 6.45, 9.29], [2.06, 1.56, 9.06], [4.19, 9.03, 9.36], [3.01, 5.28, 10.61], [0.19, 2.61, 10.61], [2.95, 0.05, 10.61], [5.77, 7.96, 10.8], [1.45, 9.34, 11.92], [4.25, 1.35, 12.14], [4.56, 6.62, 12.25], [1.49, 4.01, 12.37], [0.0, 0.0, 13.65], [2.95, 8.0, 13.65], [0.0, 5.33, 13.65], [2.95, 2.67, 13.65], [4.43, 4.0, 14.91], [1.26, 6.67, 15.12], [1.69, 1.33, 15.12], [4.43, 9.34, 15.34], [2.95, 5.33, 16.6], [0.0, 2.67, 16.6], [2.95, 0.0, 16.6], [0.0, 8.0, 16.6], [1.48, 9.34, 17.86], [4.21, 1.33, 18.07], [4.64, 6.67, 18.07], [1.48, 4.0, 18.29], [0.0, 0.0, 19.55], [2.95, 8.0, 19.55], [0.0, 5.33, 19.55], [2.95, 2.67, 19.55], [4.43, 4.0, 20.81], [1.26, 6.67, 21.02], [1.69, 1.33, 21.02], [4.43, 9.34, 21.24], [2.95, 5.33, 22.5], [0.0, 2.67, 22.5], [2.95, 0.0, 22.5], [0.0, 8.0, 22.5], [1.48, 9.34, 23.76], [4.21, 1.33, 23.97], [4.64, 6.67, 23.97], [1.48, 4.0, 24.19], [0.0, 0.0, 25.45], [2.95, 8.0, 25.45], [0.0, 5.33, 25.45], [2.95, 2.67, 25.45], [4.44, 4.0, 26.75], [1.24, 6.62, 26.97], [1.66, 1.33, 26.89], [4.42, 9.39, 27.04], [2.93, 5.31, 28.5], [0.15, 2.73, 28.46], [2.95, 10.67, 28.33], [5.82, 8.04, 28.34], [1.48, 9.32, 29.61], [4.25, 1.29, 29.8], [4.46, 7.03, 29.89], [1.58, 3.84, 30.36], [2.37, 7.82, 31.73], [2.81, 2.14, 31.42], [4.71, 7.67, 52.94], [0.7, 8.44, 52.24], [5.34, 0.41, 52.14], [2.78, 6.56, 52.03], [3.45, 9.12, 51.96], [1.96, 8.0, 51.08], [4.08, 10.64, 50.97], [2.18, 9.75, 49.91], [3.96, 7.07, 49.87], [0.99, 7.07, 49.68], [5.15, 9.73, 49.64], [1.19, 10.67, 48.52], [4.97, 7.99, 48.52], [0.54, 9.13, 47.55], [5.63, 6.45, 47.56], [2.48, 0.54, 47.4], [3.7, 8.53, 47.39], [1.81, 7.73, 46.11], [4.37, 10.4, 46.11], [3.7, 6.91, 44.82], [2.48, 9.6, 44.83], [5.64, 9.0, 44.66], [0.56, 1.0, 44.66], [4.98, 7.47, 43.7], [1.22, 10.14, 43.69], [5.2, 0.38, 42.56], [1.02, 8.39, 42.56], [3.96, 8.39, 42.34], [2.26, 0.38, 42.34], [4.17, 10.14, 41.21], [2.03, 7.47, 41.2], [3.51, 1.01, 40.24], [2.69, 9.0, 40.24], [5.43, 9.59, 40.07], [0.76, 6.91, 40.08], [1.42, 10.4, 38.79], [4.76, 7.73, 38.79], [0.75, 8.52, 37.52], [5.42, 0.54, 37.5], [2.67, 6.45, 37.34], [3.49, 9.12, 37.35], [2.07, 8.01, 36.43], [4.18, 10.68, 36.34], [2.32, 9.8, 35.18], [3.97, 7.09, 35.27], [1.04, 7.1, 35.03], [5.35, 9.71, 35.07], [1.28, -0.02, 33.79], [5.09, 7.97, 34.02], [0.81, 8.99, 32.91], [5.59, 6.37, 33.08], [2.28, 0.87, 32.46], [3.86, 8.62, 32.84], [5.11, 9.76, 31.29], [4.71, 2.33, 52.94], [0.7, 3.11, 52.24], [5.34, 5.74, 52.14], [2.78, 1.23, 52.03], [3.45, 3.78, 51.96], [1.96, 2.66, 51.08], [4.08, 5.31, 50.97], [2.18, 4.42, 49.91], [3.96, 1.74, 49.87], [0.99, 1.74, 49.68], [5.15, 4.4, 49.64], [1.19, 5.33, 48.52], [4.97, 2.66, 48.52], [0.54, 3.79, 47.55], [5.63, 1.11, 47.56], [2.48, 5.87, 47.4], [3.7, 3.19, 47.39], [1.81, 2.39, 46.11], [4.37, 5.06, 46.11], [3.7, 1.58, 44.82], [2.48, 4.26, 44.83], [5.64, 3.66, 44.66], [0.56, 6.34, 44.66], [4.98, 2.13, 43.7], [1.22, 4.8, 43.69], [5.2, 5.71, 42.56], [1.02, 3.05, 42.56], [3.96, 3.05, 42.34], [2.26, 5.71, 42.34], [4.17, 4.8, 41.21], [2.03, 2.13, 41.2], [3.51, 6.34, 40.24], [2.69, 3.67, 40.24], [5.43, 4.26, 40.07], [0.76, 1.58, 40.08], [1.42, 5.06, 38.79], [4.76, 2.39, 38.79], [0.75, 3.19, 37.52], [5.42, 5.87, 37.5], [2.67, 1.11, 37.34], [3.49, 3.79, 37.35], [2.04, 2.67, 36.4], [4.16, 5.31, 36.37], [2.22, 4.41, 35.24], [3.93, 1.73, 35.24], [0.98, 1.73, 34.97], [5.07, 4.29, 35.08], [1.27, 5.39, 33.87], [5.17, 2.5, 33.92], [0.52, 3.77, 33.1], [5.53, 0.82, 33.03], [2.51, 6.03, 32.73], [3.83, 2.9, 32.56], [4.68, 4.86, 31.63]], "largest_force_eV_per_A": 0.073}, "notes_on_the_results": {"known_limit": "Our DFT code often warns that a k-mesh, which is shifted off Γ, lacks the crystal's symmetry. For 107 bulk crystals with that warning, the HSE06 gaps were within 0.1 eV of VASP's. Its effect on the slabs is untested. ", "warnings": ["MgSiAs₂'s bare levels, and so the dipole, are those of its partly filled plane, and may be far from a real surface's. So may the line-up, where the crystals hardly bond.", "CaNb₂O₆'s bare levels, and so the dipole, are those of its partly filled plane, and may be far from a real surface's. So may the line-up, where the crystals hardly bond.", "The joined cell has next to no gap in r²SCAN, so the offsets depend on how the states there are filled.", "Alone, the slab of MgSiAs₂ has rearranged, moving an atom of Si by 2.0 Å. Its bare levels are that slab's, and the work is measured against it."]}, "run_times": ["structure search with the learned potential PET-MAD and D3 (172 atoms): 608 s on 16 vCPUs (AMD EPYC).", "r²SCAN+rVV10 potentials and edges of a bulk crystal in our DFT code, 2 runs (8 to 36 atoms): 12 to 14 s each on 16 vCPUs (AMD EPYC, Intel Xeon).", "HSE06 band edges of a bulk crystal in our DFT code (8 atoms): 16 s on 16 vCPUs (AMD EPYC).", "HSE06 band edges of a bulk crystal in our DFT code (36 atoms): 21 s on 60 vCPUs (AMD EPYC).", "r²SCAN+rVV10 relaxation of a slab in our DFT code (172 atoms): 3,721 s on 16 vCPUs (Intel Xeon).", "r²SCAN+rVV10 single point of a slab in our DFT code, 5 runs (64 to 172 atoms): 44 to 874 s each on 16 vCPUs (Intel Xeon).", "r²SCAN+rVV10 relaxation of a slab in our DFT code, 4 runs (64 to 172 atoms): 92 to 767 s each on 16 vCPUs (Intel Xeon)."]}